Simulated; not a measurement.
{"material": "Fm-3m Ni(100) on Fm-3m CaO(100)", "family": "metals on semiconductors and insulators", "design": {"substrate": "CaO", "film": "Ni", "fit": 1}, "method": "One abrupt interface between two stoichiometric slabs in vacuum, at 0 K, with the film strained to the substrate. Indices are on the axes of each space group's standard setting. Each crystal was relaxed beforehand in r²SCAN+rVV10 in VASP. The learned potential PET-MAD ranked its faces and endings, and with D3 chose the arrangement, and but for magnetic metals and some other magnets set the film's thinning and inner displacements and each slab's far face, which DFT holds as they are. r²SCAN+rVV10 in our DFT code (PAW, 480 eV, dipole correction) relaxed up to 6 Å on each side of the interface, and the same atoms of each slab alone, for up to three pairs of endings. The values are those of the pair with the highest work of separation less the cost of its two cuts, which is the potential's less what the bare slabs gain in DFT. Band edges are those of the unstrained bulk crystals in HSE06, plus any spin–orbit shift from r²SCAN in VASP, lined up by the atoms' potentials in each slab's middle, and followed to the interface along any field there.", "check_against_measurements": {"summary": "The barriers were compared with published measurements on 249 pairs, whatever face was measured and with a pair's two barriers related by its measured gap, and were 0.45 eV off for electrons and 0.53 for holes (root mean square), with the largest misses on wide gaps. Their differences between two substrates under one metal beat predicting none, though for electrons only narrowly without the gaps of over 5 eV, but those between two metals on one substrate didn't: they were 0.44 eV off against 0.38, though 70% of those measured at 0.2 eV or more had the right sign. The works were compared with those of 62 pairs, mostly from liquid drops on ceramics or glass and then raised by 28% (the median by which the solid metals' calculated surface energies exceed their liquids' measured surface tensions), and were 0.76 J/m² too high on average, most of all on nitrides, SiC and diamond, and their differences were worse than predicting none (1.04 against 0.54 J/m²). The dipole is unchecked. Where two metals' barriers were calculated to differ by 0.65 eV or more, the measured difference was typically a third of that, so a ranking of metals is the calculation's, and may not hold in real contacts. The 25 electron barriers that were calculated at 0.6 eV or less, with 1.5 eV or more for holes, were 0.5 eV too low on average. About a fifth of the library was added after this comparison: most of its magnets, ordered alloys and semimetals, every crystal of over 24 atoms, and those with Pr, Nd or a noble gas. Eleven electron barriers with those metals, seven of them Cr's, were then 0.77 eV off, or 0.43 without Cr on BN, which was 2.2 eV too low. Three more were stopped unfinished.", "properties": {"electron barrier": {"bar": "missed, with an error in a change of substrate of 0.63 eV, against a bar of 0.40 and 1.31 for predicting no change", "least_change_taken_as_resolved": "0.65 eV"}, "hole barrier": {"bar": "missed, with an error in a change of substrate of 0.80 eV, against a bar of 0.40 and 1.71 for predicting no change", "least_change_taken_as_resolved": "0.8 eV"}}, "failed": {"a barrier's change between two metals on one substrate": "an error of 0.44 eV, against a bar of 0.40 and 0.38 for predicting no change", "work of separation": "an error in a change of 1.04 J/m², against a bar of 0.45 and 0.54 for predicting no change"}}, "known_limit": "Against measurements of liquid metals on crystals with a gap, this method's works of separation did worse than predicting no change. They are those of ideal, clean faces, and can be many times the measured ones, above all on diamond, SiC and nitrides. Our DFT code often warns that a k-mesh, which is shifted off Γ, lacks the crystal's symmetry. For 107 bulk crystals with that warning, the HSE06 gaps were within 0.1 eV of VASP's. Its effect on the slabs is untested.", "warnings": ["Nothing tests how far the two crystals would react in time, or whether this interface could be grown. Other faces, endings or oxygen contents can give very different values."], "substrate": {"formula": "CaO", "space_group": "Fm-3m", "lattice_lengths_A": [4.793, 4.793, 4.793], "face": "(100)", "cells_in_the_ending": 1, "outer_planes_before_relaxing": "CaO, CaO at 2.4 Å", "on_the_relaxed_bare_face": "each element's outermost atom lies at a depth of 0.0 Å for Ca and 0.0 Å for O", "hse06_gap_eV": 5.31, "r2scan_rvv10_gap_without_spin_orbit_coupling_eV": 4.16, "spin_orbit_coupling_included": false, "bare_ionisation_energy_eV": 5.2, "bare_electron_affinity_eV": -0.12}, "film": {"formula": "Ni", "space_group": "Fm-3m", "lattice_lengths_A": [3.469, 3.469, 3.469], "face": "(100)", "cells_in_the_ending": 1, "outer_planes_before_relaxing": "Ni, Ni at 1.7 Å", "note": "The lattice lengths are the unstrained crystal's, and the bare levels the strained film's.", "bare_work_function_eV": 5.13}, "fit": "2 cells of Ni(100) on 1 of CaO(100), with [010] along [011], in 11.5 Å² and 30 atoms; the film is strained by −2.3% and −2.3% in the plane and +2.5% along its normal", "values": {"electron_barrier_eV": 2.12, "hole_barrier_eV": 3.19, "work_of_separation_J_per_m2": 1.44, "shortest_distance_across_A": 2.14, "interface_dipole_eV": 3.12}, "standard_errors": {}, "definitions": {"electron_barrier_eV": "The substrate's conduction edge less the Fermi level.", "hole_barrier_eV": "The Fermi level less the substrate's valence edge.", "work_of_separation_J_per_m2": "The energy to part the interface into two relaxed slabs, with the film still strained.", "shortest_distance_across_A": "The shortest distance between an atom of the substrate and one of the film.", "interface_dipole_eV": "How far joining raises the film's levels against the substrate's, from where a common vacuum level puts them."}, "search": ["the learned potential PET-MAD, with D3's dispersion, relaxed 32 placings, and has a work of separation of 1.01 J/m² for this one", "CaO ends, before relaxing and in one cell of its face, in CaO, CaO at 2.4 Å", "in the search, ferromagnetic Ni kept its bulk's structure throughout"], "other_endings": [], "bonding": "shortest distance across 2.14 Å (Ni–O, the film's atom first); contacts within 1.17 times their covalent radii and 0.7 Å of both atoms' shortest: Ni–O 8.7 per nm² at 2.14 Å, Ni–Ca 8.7 per nm² at 2.66 Å", "structure": {"cell_A": [[3.389, 0.0, 0.0], [0.0, 3.389, 0.0], [0.0, 0.0, 43.2]], "symbols": "Ca O Ca O Ca O Ca O Ca O Ca O Ca O Ca O Ni Ni Ni Ni Ni Ni Ni Ni Ni Ni Ni Ni Ni Ni", "substrate_atoms": 16, "positions_from_the_learned_potential_A": [[1.7, 1.69, 6.62], [3.39, 3.39, 6.65], [0.0, 3.39, 8.98], [1.69, 1.69, 8.99], [1.69, 1.69, 11.38], [0.0, 3.39, 11.38], [0.0, 3.39, 13.77], [1.69, 1.69, 13.77], [1.69, 1.69, 16.17], [0.0, 3.39, 16.17], [0.0, 3.39, 18.57], [1.69, 1.69, 18.57], [1.7, 1.7, 20.96], [0.0, 0.0, 20.94], [3.39, 3.38, 23.32], [1.7, 1.71, 23.31], [0.03, 0.13, 36.58], [0.03, 1.82, 34.8], [0.03, 0.13, 33.02], [0.03, 1.82, 31.25], [0.03, 0.13, 29.47], [0.03, 1.82, 27.69], [0.03, 0.13, 25.91], [1.72, 1.82, 36.58], [1.72, 0.13, 34.8], [1.72, 1.82, 33.02], [1.72, 0.13, 31.25], [1.72, 1.82, 29.47], [1.72, 0.13, 27.69], [1.72, 1.82, 25.91]], "relaxed_positions_A": [[1.7, 1.69, 6.62], [3.39, 3.39, 6.65], [0.0, 3.39, 8.98], [1.69, 1.69, 8.99], [1.69, 1.69, 11.38], [0.0, 3.39, 11.38], [0.0, 3.39, 13.77], [1.69, 1.69, 13.77], [1.69, 1.69, 16.17], [0.0, 3.39, 16.17], [0.0, 3.39, 18.57], [1.69, 1.69, 18.57], [1.7, 1.71, 20.98], [0.0, 0.02, 20.97], [3.4, 3.43, 23.37], [1.7, 1.74, 23.37], [0.02, 0.11, 36.51], [0.02, 1.8, 34.73], [0.02, 0.11, 32.96], [0.02, 1.8, 31.18], [0.02, 0.11, 29.41], [0.02, 1.8, 27.61], [0.02, 0.09, 26.03], [1.72, 1.8, 36.51], [1.72, 0.11, 34.73], [1.72, 1.8, 32.96], [1.72, 0.11, 31.18], [1.72, 1.8, 29.4], [1.72, 0.1, 27.61], [1.71, 1.78, 25.51]], "largest_force_eV_per_A": 0.049}, "run_times": ["structure search with the learned potential PET-MAD and D3 (30 atoms): 54 s on 16 vCPUs (Intel Xeon).", "r²SCAN+rVV10 potentials and edges of a bulk crystal in our DFT code (2 atoms): 4 s on 16 vCPUs (AMD EPYC).", "HSE06 band edges of a bulk crystal in our DFT code (2 atoms): 9 s on 16 vCPUs (AMD EPYC).", "r²SCAN+rVV10 relaxation of a slab in our DFT code, 3 runs (14 to 30 atoms): 50 to 326 s each on 16 vCPUs (AMD EPYC, Intel Xeon).", "r²SCAN+rVV10 single point of a slab in our DFT code, 3 runs (14 to 30 atoms): 9 to 177 s each on 16 vCPUs (AMD EPYC, Intel Xeon)."]}